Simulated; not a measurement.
{"formula": "Ca9CdO10", "space_group": "C2/m", "property": "Bader charges", "method": {"name": "r²SCAN, with Bader's analysis of the density", "program": "our DFT code", "known_error": "In our tests on over 100 crystals, our DFT code's and VASP's mean charges of an element differed by 0.01 e in the median, and by about 0.3 e at most, in perchlorates, where our DFT code's match a calculation with all the electrons."}, "notes": ["Sites are numbered by element in the order of the structure's list, and are given only where an element's atoms differ by 0.05 e or more.", "A Bader charge is not an oxidation state: in a salt it's usually smaller, and in an alloy it also counts how the atoms share the space.", "Our own script averages the atoms' charges, and gives any maximum of the density on a bond between two like atoms of a non-metal or metalloid to those atoms.", "The remaining notes are on the crystal's structure and ground state.", "The gap in r²SCAN is typically 20 to 30% too narrow, by our tests."], "structure": {"cell": {"a": 5.859, "b": 16.909, "c": 5.859, "beta": 109.48}, "sites": [["Ca", "2a", 0, 0, 0], ["Ca", "4g", 0, 0.2006, 0], ["Ca", "4g", 0, 0.4008, 0], ["Ca", "4h", 0, 0.0994, 0.5], ["Ca", "4h", 0, 0.301, 0.5], ["Cd", "2d", 0, 0.5, 0.5], ["O", "4i", 0.2477, 0, 0.7522], ["O", "8j", 0.2481, 0.1006, 0.248], ["O", "8j", 0.2501, 0.1998, 0.75]], "relaxed_in": "r²SCAN", "starting_structure": "a guess, made by putting other elements into another crystal's structure, and relaxing or resizing it with learned potentials"}, "values": {"mean_charges_e": {"Ca": 1.53, "Cd": 1.16, "O": -1.49}, "charges_of_unlike_sites_e": {"O1": -1.47, "O2": -1.47, "O3": -1.52}, "mean_basin_volumes_Å3": {"Ca": 11.5, "Cd": 15.4, "O": 15.4}}, "ground_state": {"method": "r²SCAN", "program": "our DFT code", "energy_above_hull_meV_per_atom": 0, "magnetic_order": "none"}, "run_times": {"this_property": ["Our DFT code, r²SCAN single point with Bader charges (20 atoms, 162 k-points): 21 s on 16 vCPUs (Intel Xeon)."]}}